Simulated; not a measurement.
{"series": "Adsorption of trimethylsilyl compounds, Me3SiX, on α-cristobalite SiO₂(101) with 2.4 OSiMe₃ and 2.4 OH per nm²", "what_changes": "the group X", "about": "These values are gathered from the members' own records, and the series may have further members that aren't given here. A pair of members is compared in the methods that have both. The methods disagree on it if two put it in opposite orders, each by more than any stated margin, and it's otherwise too close to tell if one is within that margin. Signs are counted likewise. A percentage is null where the mean size is within the margin. Agreement between methods doesn't show that they're right.", "quantities": [{"quantity": "adsorption energy, in eV", "methods_and_checks": ["Plane-wave PAW DFT, with one adsorbate in a periodic slab's cell. A learned potential proposed the poses, r²SCAN+rVV10 relaxed the best, and the other functionals took its lowest structure, which they relaxed again on metals and left as it was elsewhere, so another form may be lower in them. Each value is for the lowest structure found in which the adsorbate stays whole, counted from the clean slab and the free adsorbate, and is negative for binding. A member that reacted in every start, or in effect in its lowest structure, is missing. Reactions weren't searched for and no barrier was calculated, so a member with no remark on a lower product may be only metastable too. Members can also differ in their cell, as each one's coverage shows, and unlike surfaces in their slab's thickness and in how fully they're ended."], "members": [{"member": "SiHMe3", "note": "0.6 per nm²; no bond to the surface, reaching below the outermost atoms; its class is unchecked against measurements; its own record has a doubt", "r²SCAN+rVV10": -0.38, "rev-vdW-DF2": -0.36, "RPBE-D3": -0.41, "HSE06-D3": -0.45, "ωB97M-V": -0.45}, {"member": "SiMe4", "note": "0.6 per nm²; no bond to the surface, reaching below the outermost atoms; its class is unchecked against measurements; its own record has a doubt", "r²SCAN+rVV10": -0.35, "rev-vdW-DF2": -0.32, "RPBE-D3": -0.39, "HSE06-D3": -0.41, "ωB97M-V": -0.42}, {"member": "SiMe3F", "note": "0.6 per nm²; hydrogen-bonded; its class is unchecked against measurements; its own record has a doubt", "r²SCAN+rVV10": -0.44, "rev-vdW-DF2": -0.38, "RPBE-D3": -0.36, "HSE06-D3": -0.48, "ωB97M-V": -0.51}, {"member": "SiMe3Cl", "note": "0.6 per nm²; no bond to the surface; its class is unchecked against measurements", "r²SCAN+rVV10": -0.4, "rev-vdW-DF2": -0.36, "RPBE-D3": -0.41, "HSE06-D3": -0.47, "ωB97M-V": -0.48}, {"member": "SiMe3(OH)", "note": "0.6 per nm²; hydrogen-bonded, reaching below the outermost atoms; its class is unchecked against measurements; its own record has a doubt", "r²SCAN+rVV10": -0.71, "rev-vdW-DF2": -0.57, "RPBE-D3": -0.55, "HSE06-D3": -0.71, "ωB97M-V": -0.78}, {"member": "SiMe3(OMe)", "note": "0.6 per nm²; hydrogen-bonded, reaching below the outermost atoms; its class is unchecked against measurements; its own record has a doubt", "r²SCAN+rVV10": -0.61, "rev-vdW-DF2": -0.57, "RPBE-D3": -0.55, "HSE06-D3": -0.67, "ωB97M-V": -0.69}, {"member": "SiMe3(OEt)", "note": "0.6 per nm²; hydrogen-bonded, reaching below the outermost atoms; its class is unchecked against measurements; its own record has a doubt", "r²SCAN+rVV10": -0.61, "rev-vdW-DF2": -0.52, "RPBE-D3": -0.56, "HSE06-D3": -0.61, "ωB97M-V": -0.71}, {"member": "SiMe3(NMe2)", "note": "0.6 per nm²; hydrogen-bonded, reaching below the outermost atoms; its class is unchecked against measurements", "r²SCAN+rVV10": -0.59, "rev-vdW-DF2": -0.46, "RPBE-D3": -0.48, "HSE06-D3": -0.58, "ωB97M-V": -0.68}, {"member": "SiMe3(NEt2)", "note": "0.6 per nm²; no bond to the surface, reaching below the outermost atoms; its class is unchecked against measurements", "r²SCAN+rVV10": -0.56, "rev-vdW-DF2": -0.52, "RPBE-D3": -0.6, "HSE06-D3": -0.6, "ωB97M-V": -0.64}, {"member": "SiMe3(NC4H8)", "note": "0.6 per nm²; no bond to the surface, reaching below the outermost atoms; its class is unchecked against measurements; its own record has a doubt", "r²SCAN+rVV10": -0.65, "rev-vdW-DF2": -0.57, "RPBE-D3": -0.65, "HSE06-D3": -0.69, "ωB97M-V": -0.79}, {"member": "SiMe3(NHSiMe3)", "note": "0.6 per nm²; no bond to the surface; its class is unchecked against measurements", "r²SCAN+rVV10": -0.51, "rev-vdW-DF2": -0.47, "RPBE-D3": -0.58, "HSE06-D3": -0.6, "ωB97M-V": -0.59}], "agreement": {"margin": 0.05, "all methods": {"on_each_member's_sign": {"agree": 11, "disagree": 0}, "on_each_pair's_order": {"agree": 31, "disagree": 2, "too_close_to_tell": 22}}, "rev-vdW-DF2 against r²SCAN+rVV10": {"on_each_member's_sign": {"agree": 11, "disagree": 0}, "on_each_pair's_order": {"agree": 34, "disagree": 0, "too_close_to_tell": 21}, "mean_difference": 0.0645, "mean_absolute_difference_as_percent_of_the_mean_size": 12.2, "mean_absolute_difference_in_changes_between_members_as_percent_of_their_mean_size": 31.8}, "RPBE-D3 against r²SCAN+rVV10": {"on_each_member's_sign": {"agree": 11, "disagree": 0}, "on_each_pair's_order": {"agree": 31, "disagree": 2, "too_close_to_tell": 22}, "mean_difference": 0.0245, "mean_absolute_difference_as_percent_of_the_mean_size": 11.2, "mean_absolute_difference_in_changes_between_members_as_percent_of_their_mean_size": 59.8}, "HSE06-D3 against r²SCAN+rVV10": {"on_each_member's_sign": {"agree": 11, "disagree": 0}, "on_each_pair's_order": {"agree": 37, "disagree": 0, "too_close_to_tell": 18}, "mean_difference": -0.0418, "mean_absolute_difference_as_percent_of_the_mean_size": 8.3, "mean_absolute_difference_in_changes_between_members_as_percent_of_their_mean_size": 26.7}, "ωB97M-V against r²SCAN+rVV10": {"on_each_member's_sign": {"agree": 11, "disagree": 0}, "on_each_pair's_order": {"agree": 41, "disagree": 0, "too_close_to_tell": 14}, "mean_difference": -0.0845, "mean_absolute_difference_as_percent_of_the_mean_size": 16.0, "mean_absolute_difference_in_changes_between_members_as_percent_of_their_mean_size": 14.0}}}]}